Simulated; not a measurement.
{"formula": "AcSeS", "space_group": "P2_1/c", "property": "band gap", "method": {"name": "HSE06, without phonons or spin–orbit coupling, but for the values that name the coupling", "program": "dft", "known_error": "In our tests on 27 semiconductors to which it gave under 1 eV, HSE06 missed the measured gap by 0.2 eV on average."}, "notes": ["The change that spin–orbit coupling makes to the gap is from HSE06 made self-consistent with it.", "Coordinates of k are in the reciprocal axes of the conventional cell."], "values": {"band_gap_eV": 0.75, "gap_type": "indirect", "valence_top_at": "zone-boundary point k = (0.5, 0.5, 0.5)", "conduction_bottom_at": "Γ", "least_direct_gap_eV": 1.95, "least_direct_gap_at": "Γ", "band_gap_with_spin_orbit_eV": 0.74, "least_direct_gap_with_spin_orbit_eV": 1.95}, "structure": {"cell": {"a": 8.655, "b": 4.292, "c": 8.569, "beta": 89.97}, "sites": [["Ac", "4e", 0.215, 0.218, 0.3719], ["Se", "4e", 0.4983, 0.6738, 0.3845], ["S", "4e", 0.1341, 0.7409, 0.1254]], "relaxed_in": "r²SCAN+rVV10", "starting_structure": "a guess, made by putting other elements into another crystal's structure, and relaxing or resizing it with learned potentials"}, "ground_state": {"method": "r²SCAN+rVV10", "program": "dft", "energy_above_hull_meV_per_atom": 0, "band_gap_eV": 0.42, "band_gap_with_spin_orbit_eV": 0.41, "magnetic_order": "none"}, "run_times": {"this_property": ["HSE06 single point with band energies (12 atoms, 48 k-points, bands at 3 k-points): 39 s on 32 vCPUs (Intel Xeon).", "HSE06 single point with band energies (12 atoms, 12 k-points, bands at 1 k-point): 26 s on 16 vCPUs (Intel Xeon).", "HSE06+SOC single point with band energies (12 atoms, 12 k-points, bands at 1 k-point): 11 min on 32 vCPUs (Intel Xeon).", "Together these used 6.1 vCPU-hours."]}}